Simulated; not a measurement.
{"series": "Adsorption of the compounds MCl4 on hydroxylated bixbyite Y₂O₃(111), with 3.1 bridging OH per nm², beyond DFT", "what_changes": "the central atom M", "about": "These values are gathered from the members' own records, and the series may have further members that aren't given here. A pair of members is compared in the methods that have both. The methods disagree on it if two put it in opposite orders, each by more than any stated margin, and it's otherwise too close to tell if one is within that margin. Signs are counted likewise. A percentage is null where the mean size is within the margin. Agreement between methods doesn't show that they're right.", "quantities": [{"quantity": "adsorption energy, in eV", "methods_and_checks": ["Plane-wave PAW DFT, with one adsorbate in a periodic slab's cell. A learned potential proposed the poses, r²SCAN+rVV10 relaxed the best, and the other functionals took its lowest structure, which they relaxed again on metals and left as it was elsewhere, so another form may be lower in them. Each value is for the lowest structure found in which the adsorbate stays whole, counted from the clean slab and the free adsorbate, and is negative for binding. A member that reacted in every start, or in effect in its lowest structure, is missing. Reactions weren't searched for and no barrier was calculated, so a member with no remark on a lower product may be only metastable too. Members can also differ in their cell, as each one's coverage shows, and unlike surfaces in their slab's thickness and in how fully they're ended. The methods beyond DFT are single points on r²SCAN+rVV10's structures. The RPA takes the whole slab and PBEsol's orbitals, and rSE adds renormalised single excitations. A CCSD(T)-corrected value is RPA+rSE's on the slab, or failing that r²SCAN+rVV10's, plus CCSD(T)'s difference from it on a capped cluster."], "members": [{"member": "SiCl4", "note": "0.5 per nm²; Si bonded to the surface's O at 1.63 Å, hydrogen-bonded; the search also met a lower product of a reaction, at -4.20 eV in r²SCAN+rVV10; in r²SCAN+rVV10 its class is unchecked against measurements; in RPA+rSE its class is unchecked against measurements", "RPA+rSE": -1.94, "RPA": -1.76, "r²SCAN+rVV10": -2.07, "rev-vdW-DF2": -1.8, "RPBE-D3": -1.63, "HSE06-D3": -2.38, "ωB97M-V": -2.11}, {"member": "TiCl4", "note": "0.5 per nm²; Ti bonded to the surface's O at 1.74 Å, hydrogen-bonded; the search also met a lower product of a reaction, at -5.02 eV in r²SCAN+rVV10; in r²SCAN+rVV10 its class is unchecked against measurements; in RPA+rSE its class is unchecked against measurements", "RPA+rSE": -3.2, "RPA": -3.05, "r²SCAN+rVV10": -3.33, "rev-vdW-DF2": -2.87, "RPBE-D3": -2.83, "HSE06-D3": -3.69, "ωB97M-V": -3.45}, {"member": "HfCl4", "note": "0.5 per nm²; Hf bonded to the surface's O at 2.02 Å, hydrogen-bonded, with 3 Y–O bonds of the slab opened; the search also met a lower product of a reaction, at -5.45 eV in r²SCAN+rVV10; in r²SCAN+rVV10 its class is unchecked against measurements; in RPA+rSE its class is unchecked against measurements", "RPA+rSE": -3.59, "RPA": -3.37, "r²SCAN+rVV10": -3.64, "rev-vdW-DF2": -3.09, "RPBE-D3": -2.79, "HSE06-D3": -3.94, "ωB97M-V": -3.76}], "agreement": {"margin": 0.05, "all methods": {"on_each_member's_sign": {"agree": 3, "disagree": 0}, "on_each_pair's_order": {"agree": 2, "disagree": 0, "too_close_to_tell": 1}}, "RPA against RPA+rSE": {"on_each_member's_sign": {"agree": 3, "disagree": 0}, "on_each_pair's_order": {"agree": 3, "disagree": 0}, "mean_difference": 0.183, "mean_absolute_difference_as_percent_of_the_mean_size": 6.3, "mean_absolute_difference_in_changes_between_members_as_percent_of_their_mean_size": 4.2}, "r²SCAN+rVV10 against RPA+rSE": {"on_each_member's_sign": {"agree": 3, "disagree": 0}, "on_each_pair's_order": {"agree": 3, "disagree": 0}, "mean_difference": -0.103, "mean_absolute_difference_as_percent_of_the_mean_size": 3.6, "mean_absolute_difference_in_changes_between_members_as_percent_of_their_mean_size": 4.8}, "rev-vdW-DF2 against RPA+rSE": {"on_each_member's_sign": {"agree": 3, "disagree": 0}, "on_each_pair's_order": {"agree": 3, "disagree": 0}, "mean_difference": 0.323, "mean_absolute_difference_as_percent_of_the_mean_size": 11.1, "mean_absolute_difference_in_changes_between_members_as_percent_of_their_mean_size": 21.8}, "RPBE-D3 against RPA+rSE": {"on_each_member's_sign": {"agree": 3, "disagree": 0}, "on_each_pair's_order": {"agree": 2, "disagree": 0, "too_close_to_tell": 1}, "mean_difference": 0.493, "mean_absolute_difference_as_percent_of_the_mean_size": 17.0, "mean_absolute_difference_in_changes_between_members_as_percent_of_their_mean_size": 29.7}, "HSE06-D3 against RPA+rSE": {"on_each_member's_sign": {"agree": 3, "disagree": 0}, "on_each_pair's_order": {"agree": 3, "disagree": 0}, "mean_difference": -0.427, "mean_absolute_difference_as_percent_of_the_mean_size": 14.7, "mean_absolute_difference_in_changes_between_members_as_percent_of_their_mean_size": 8.5}, "ωB97M-V against RPA+rSE": {"on_each_member's_sign": {"agree": 3, "disagree": 0}, "on_each_pair's_order": {"agree": 3, "disagree": 0}, "mean_difference": -0.197, "mean_absolute_difference_as_percent_of_the_mean_size": 6.8, "mean_absolute_difference_in_changes_between_members_as_percent_of_their_mean_size": 4.8}}}]}